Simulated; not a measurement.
{"formula": "Nb4SiSe8", "space_group": "R3m", "property": "Bader charges", "method": {"name": "r²SCAN, with Bader's analysis of the density", "program": "our DFT code", "known_error": "In our tests on over 100 crystals, our DFT code's and VASP's mean charges of an element differed by 0.01 e in the median, and by about 0.3 e at most, in perchlorates, where our DFT code's match a calculation with all the electrons."}, "notes": ["Sites are numbered by element in the order of the structure's list, and are given only where an element's atoms differ by 0.05 e or more.", "A Bader charge is not an oxidation state: in a salt it's usually smaller, and in an alloy it also counts how the atoms share the space.", "Our own script averages the atoms' charges, and gives any maximum of the density on a bond between two like atoms of a non-metal or metalloid to those atoms.", "The remaining notes are on the crystal's structure and ground state.", "r²SCAN can choose the wrong magnetic order, or give one to a crystal that really has none."], "caution": "The crystal's structure or ground state is in some doubt; see the notes after the results.", "values": {"mean_charges_e": {"Nb": 1.34, "Si": 1.88, "Se": -0.91}, "charges_of_unlike_sites_e": {"Nb1": 1.21, "Nb2": 1.39, "Se1": -1.04, "Se2": -0.83, "Se3": -0.79, "Se4": -1.01}, "mean_basin_volumes_Å3": {"Nb": 14.5, "Si": 11.1, "Se": 27.2}}, "structure": {"cell": {"a": 7.468, "c": 17.825}, "sites": [["Nb", "3a", 0, 0, 0], ["Nb", "9b", 0.1397, 0.8603, 0.8764], ["Si", "3a", 0, 0, 0.4119], ["Se", "3a", 0, 0, 0.2792], ["Se", "3a", 0, 0, 0.776], ["Se", "9b", 0.1496, 0.8504, 0.6163], ["Se", "9b", 0.1591, 0.8409, 0.116]], "relaxed_in": "r²SCAN", "starting_structure": "a guess, made by putting other elements into a structure that a learned potential had relaxed, and scaling its cell"}, "ground_state": {"method": "r²SCAN", "program": "our DFT code", "energy_above_hull_meV_per_atom": 62, "magnetic_order": "antiferromagnetic"}, "notes_on_the_results": {"notes": ["The remaining notes are on the crystal's structure and ground state.", "The crystal's relaxation began in space group F-43m with 13 atoms in the primitive cell, and didn't keep that symmetry.", "Without a U, the gap in r²SCAN of a compound with moments on an open d shell can be several times too narrow."]}, "run_times": {"this_property": ["Our DFT code, r²SCAN single point with Bader charges (26 atoms, 108 k-points, spin-polarised): 1.8 min on 16 vCPUs (AMD EPYC)."]}}